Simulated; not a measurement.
{"material": "Fdd2 Ag₂O₃(010) on Fm-3m K₂Pt(111)", "family": "junctions of semiconductors and insulators", "design": {"substrate": "K2Pt", "film": "Ag2O3", "fit": 1}, "method": "One abrupt interface between two stoichiometric slabs in vacuum, at 0 K, with the film strained to the substrate. Indices are on the axes of each space group's standard setting. Each crystal was relaxed beforehand in r²SCAN+rVV10 in VASP. The learned potential PET-MAD ranked its faces and endings, and with D3 chose the arrangement, and but for magnetic metals and some other magnets set the film's thinning and inner displacements and each slab's far face, which DFT holds as they are. r²SCAN+rVV10 in our DFT code (PAW, 480 eV, dipole correction) relaxed up to 6 Å on each side of the interface, and the same atoms of each slab alone, for up to three pairs of endings. The values are those of the pair with the highest work of separation less the cost of its two cuts, which is the potential's less what the bare slabs gain in DFT. Band edges are those of the unstrained bulk crystals in HSE06, plus any spin–orbit shift from r²SCAN in VASP, lined up by the atoms' potentials in each slab's middle, and followed to the interface along any field there.", "check_against_measurements": {"summary": "The valence offsets were compared with published measurements on 103 pairs, whatever face was measured, and the conduction offsets on 40, many of them derived from measured gaps. They were 0.91 and 0.93 eV off (root mean square). Half of the valence offsets were within 0.38 eV, but 19 missed by over 1 eV, and the worst by 3.9 eV. Sorted afterwards, those with a face that is said to be made neutral by a partly filled plane, or with a warning of a field, did no better than predicting no change, and those with a gap of over 6 eV were about 1.2 eV off. The work and the dipole are unchecked. About a fifth of the library was added after this comparison: most of its magnets, ordered alloys and semimetals, every crystal of over 24 atoms, and those with Pr, Nd or a noble gas.", "properties": {"valence offset": {"bar": "missed, with a mean error in a change of 0.92 eV, against a bar of 0.35 and 1.76 for predicting no change", "least_change_taken_as_resolved": "0.95 eV"}, "conduction offset": {"bar": "missed, with a mean error in a change of 0.70 eV, against a bar of 0.35 and 1.42 for predicting no change", "least_change_taken_as_resolved": "0.95 eV"}}}, "known_limit": "Our DFT code often warns that a k-mesh, which is shifted off Γ, lacks the crystal's symmetry. For 107 bulk crystals with that warning, the HSE06 gaps were within 0.1 eV of VASP's. Its effect on the slabs is untested.", "warnings": ["Nothing tests how far the two crystals would react in time, or whether this interface could be grown. Other faces, endings or oxygen contents can give very different values."], "caution": "Some of these results are doubtful; see the notes after them.", "substrate": {"formula": "K2Pt", "space_group": "Fm-3m", "lattice_lengths_A": [7.495, 7.495, 7.495], "face": "(111)", "cells_in_the_ending": 1, "outer_planes_before_relaxing": "K, Pt at 1.1 Å, K at 2.2 Å", "on_the_relaxed_bare_face": "each element's outermost atom lies at a depth of 0.0 Å for K and 1.1 Å for Pt", "hse06_gap_eV": 1.82, "r2scan_rvv10_gap_without_spin_orbit_coupling_eV": 1.55, "spin_orbit_coupling_included": true, "bare_ionisation_energy_eV": 3.04, "bare_electron_affinity_eV": 1.22}, "film": {"formula": "Ag2O3", "space_group": "Fdd2", "lattice_lengths_A": [10.478, 12.9, 3.621], "face": "(010)", "cells_in_the_ending": 1, "outer_planes_before_relaxing": "O, Ag at 0.5 Å, O at 1.1 Å, Ag at 1.7 Å", "on_the_relaxed_bare_face": "each element's outermost atom lies at a depth of 0.0 Å for O and 0.5 Å for Ag", "note": "The lattice lengths are the unstrained crystal's, and the bare levels the strained film's.", "hse06_gap_eV": 1.7, "r2scan_rvv10_gap_without_spin_orbit_coupling_eV": 0.71, "spin_orbit_coupling_included": true, "bare_ionisation_energy_eV": 7.67, "bare_electron_affinity_eV": 5.97}, "fit": "5 cells of Ag₂O₃(010) on 4 of K₂Pt(111), with [10-5] along [10-1], in 97.3 Å² and 247 atoms; the film is strained by +1.4% and +1.2% in the plane and −1.1% along its normal", "values": {"valence_offset_eV": -1.04, "conduction_offset_eV": -1.16, "work_of_separation_J_per_m2": 1.19, "shortest_distance_across_A": 2.5, "interface_dipole_eV": 3.59, "alignment": "staggered (type II), with the lower conduction edge in Ag₂O₃ and the higher valence edge in K₂Pt"}, "standard_errors": {}, "definitions": {"valence_offset_eV": "The film's valence edge less the substrate's.", "conduction_offset_eV": "The film's conduction edge less the substrate's.", "work_of_separation_J_per_m2": "The energy to part the interface into two relaxed slabs, with the film still strained.", "shortest_distance_across_A": "The shortest distance between an atom of the substrate and one of the film.", "interface_dipole_eV": "How far joining raises the film's levels against the substrate's, from where a common vacuum level puts them."}, "search": ["the learned potential PET-MAD, with D3's dispersion, relaxed 32 placings, and has a work of separation of 1.66 J/m² for this one", "K₂Pt ends, before relaxing and in one cell of its face, in K, Pt at 1.1 Å, K at 2.2 Å", "Ag₂O₃ ends, before relaxing and in one cell of its face, in O, Ag at 0.5 Å, O at 1.1 Å, Ag at 1.7 Å"], "other_endings": [], "bonding": "shortest distance across 2.50 Å (O–K, the film's atom first); contacts within 1.17 times their covalent radii and 0.7 Å of both atoms' shortest: O–K 12.3 per nm² at 2.50–3.09 Å, Ag–Pt 1.0 per nm² at 2.56 Å, Ag–K 2.1 per nm² at 3.00–3.17 Å", "structure": {"cell_A": [[10.6, 0.0, 0.0], [-5.3, 9.18, 0.0], [0.0, 0.0, 60.48]], "symbols": "K Pt K K Pt K K Pt K K Pt K K Pt K K Pt K K Pt K K Pt K K Pt K K Pt K K Pt K K Pt K K Pt K K Pt K K Pt K K Pt K K Pt K K Pt K K Pt K K Pt K K Pt K K Pt K K Pt K K Pt K O Ag O Ag O O Ag O Ag O O Ag O Ag O O Ag O Ag O O Ag O Ag O O Ag O Ag O O Ag O Ag O O Ag O Ag O O Ag O Ag O O Ag O Ag O O Ag O Ag O O Ag O Ag O O Ag O Ag O O Ag O Ag O O Ag O Ag O O Ag O Ag O O Ag O Ag O O Ag O Ag O O Ag O Ag O O Ag O Ag O O Ag O Ag O O Ag O Ag O O Ag O Ag O O Ag O Ag O O Ag O Ag O O Ag O Ag O O Ag O Ag O O Ag O Ag O O Ag O Ag O O Ag O Ag O O Ag O Ag O O Ag O Ag O O Ag O Ag O O Ag O Ag O O Ag O Ag O", "substrate_atoms": 72, "positions_from_the_learned_potential_A": [[0.01, 0.01, 6.68], [2.66, 1.54, 7.84], [0.01, 3.07, 8.92], [2.65, 1.53, 11.07], [0.0, 3.06, 12.14], [0.0, 0.0, 13.22], [0.0, 3.06, 15.38], [0.0, 0.0, 16.46], [2.65, 1.53, 17.55], [0.0, 0.0, 19.71], [2.65, 1.53, 20.79], [0.0, 3.06, 21.87], [2.65, 1.53, 24.04], [-0.0, 3.06, 25.12], [10.4, 0.09, 26.59], [-0.01, 3.06, 29.81], [-5.18, 9.1, 29.65], [2.92, 1.14, 31.05], [-2.64, 4.6, 6.68], [0.01, 6.13, 7.84], [-2.64, 7.66, 8.92], [0.0, 6.12, 11.07], [-2.65, 7.65, 12.14], [-2.65, 4.59, 13.22], [-2.65, 7.65, 15.38], [-2.65, 4.59, 16.46], [-0.0, 6.12, 17.55], [-2.65, 4.59, 19.71], [0.0, 6.12, 20.79], [-2.65, 7.65, 21.87], [0.0, 6.12, 24.04], [-2.65, 7.65, 25.12], [-2.56, 4.53, 26.22], [-2.73, 7.65, 28.36], [7.93, 4.55, 29.21], [-0.72, 6.53, 31.06], [5.31, 0.01, 6.68], [7.96, 1.54, 7.84], [5.31, 3.07, 8.92], [7.95, 1.53, 11.07], [5.3, 3.06, 12.14], [5.3, 0.0, 13.22], [5.3, 3.06, 15.38], [5.3, 0.0, 16.46], [7.95, 1.53, 17.55], [5.3, 0.0, 19.71], [7.95, 1.53, 20.79], [5.3, 3.06, 21.87], [7.95, 1.53, 24.04], [5.3, 3.06, 25.12], [0.08, 9.11, 26.19], [5.37, 2.92, 28.49], [-0.0, 9.03, 29.17], [7.17, 1.7, 31.31], [2.66, 4.6, 6.68], [5.31, 6.13, 7.84], [2.66, 7.66, 8.92], [5.3, 6.12, 11.07], [2.65, 7.65, 12.14], [2.65, 4.59, 13.22], [2.65, 7.65, 15.38], [2.65, 4.59, 16.46], [5.3, 6.12, 17.55], [2.65, 4.59, 19.71], [5.3, 6.12, 20.79], [2.65, 7.65, 21.87], [5.3, 6.12, 24.04], [2.65, 7.65, 25.12], [2.51, 4.77, 26.67], [2.62, 7.68, 30.37], [2.96, 4.4, 30.02], [5.73, 5.94, 30.97], [1.0, 4.87, 53.8], [-0.83, 5.34, 53.31], [1.51, 2.13, 53.05], [1.81, 3.96, 52.26], [-0.83, 4.01, 51.69], [2.8, 3.05, 50.68], [-1.94, 4.79, 50.2], [0.86, 4.8, 49.59], [-0.55, 2.35, 49.01], [-2.85, 5.51, 48.55], [-0.73, 3.67, 47.47], [7.95, 4.2, 47.01], [2.99, 2.95, 46.42], [0.18, 2.95, 45.82], [0.67, 4.89, 45.36], [1.2, 2.14, 44.27], [-0.35, 5.71, 43.82], [-0.72, 3.87, 43.22], [1.05, 3.28, 42.63], [-1.26, 6.43, 42.17], [0.86, 4.59, 41.09], [-1.06, 5.12, 40.63], [1.4, 2.03, 40.04], [1.77, 3.87, 39.44], [-0.92, 3.97, 38.98], [2.79, 3.05, 37.89], [-2.01, 4.8, 37.47], [0.9, 4.78, 36.87], [-0.47, 2.48, 36.36], [-2.92, 5.49, 35.77], [-0.61, 3.89, 35.01], [8.17, 4.18, 34.28], [2.28, 2.8, 32.9], [0.3, 2.96, 32.94], [0.46, 4.86, 32.47], [4.18, 6.7, 53.8], [2.35, 7.18, 53.31], [4.69, 3.96, 53.05], [4.99, 5.79, 52.26], [2.35, 5.84, 51.69], [5.98, 4.89, 50.68], [1.24, 6.63, 50.2], [4.04, 6.63, 49.59], [2.63, 4.18, 49.01], [0.33, 7.35, 48.55], [2.45, 5.51, 47.47], [0.53, 6.03, 47.01], [6.17, 4.79, 46.42], [3.36, 4.79, 45.82], [3.85, 6.73, 45.36], [4.38, 3.97, 44.27], [2.83, 7.54, 43.82], [2.46, 5.7, 43.22], [4.23, 5.12, 42.63], [1.92, 8.26, 42.17], [4.04, 6.43, 41.09], [2.12, 6.95, 40.63], [4.58, 3.87, 40.04], [4.95, 5.71, 39.44], [2.26, 5.81, 38.98], [5.97, 4.89, 37.89], [1.24, 6.62, 37.44], [3.95, 6.61, 36.81], [2.66, 4.19, 36.22], [0.37, 7.29, 35.74], [2.41, 5.28, 34.55], [0.46, 5.9, 34.21], [6.55, 4.78, 33.36], [2.97, 4.63, 32.6], [3.69, 6.44, 32.29], [5.24, 1.2, 53.8], [3.41, 1.67, 53.31], [0.45, 7.64, 53.05], [6.05, 0.28, 52.26], [3.41, 0.33, 51.69], [1.74, 8.56, 50.68], [2.3, 1.12, 50.2], [5.1, 1.12, 49.59], [-1.61, 7.85, 49.01], [1.39, 1.84, 48.55], [3.51, 0.0, 47.47], [1.59, 0.53, 47.01], [1.93, 8.46, 46.42], [-0.88, 8.46, 45.82], [4.91, 1.22, 45.36], [0.14, 7.64, 44.27], [3.89, 2.03, 43.82], [3.52, 0.2, 43.22], [-0.01, 8.79, 42.63], [2.98, 2.76, 42.17], [5.1, 0.92, 41.09], [3.18, 1.44, 40.63], [0.34, 7.54, 40.04], [6.01, 0.2, 39.44], [3.32, 0.3, 38.98], [1.73, 8.56, 37.89], [2.29, 1.12, 37.43], [5.09, 1.15, 36.85], [-1.57, 7.89, 36.24], [1.42, 1.86, 35.77], [3.62, 0.15, 34.79], [1.72, 0.52, 34.23], [1.65, 8.22, 32.78], [-0.2, 8.74, 33.47], [5.06, 1.36, 32.57], [-3.24, 8.54, 53.8], [-5.07, 9.01, 53.31], [-2.73, 5.8, 53.05], [-2.43, 7.63, 52.26], [5.53, 7.68, 51.69], [-1.44, 6.73, 50.68], [4.42, 8.47, 50.2], [-3.38, 8.47, 49.59], [5.81, 6.02, 49.01], [8.81, 0.0, 48.55], [5.63, 7.35, 47.47], [3.71, 7.87, 47.01], [-1.25, 6.62, 46.42], [6.54, 6.62, 45.82], [-3.57, 8.56, 45.36], [-3.04, 5.81, 44.27], [0.71, 0.2, 43.82], [5.64, 7.54, 43.22], [-3.19, 6.95, 42.63], [-0.2, 0.92, 42.17], [-3.38, 8.26, 41.09], [5.3, 8.79, 40.63], [-2.84, 5.7, 40.04], [-2.47, 7.54, 39.44], [5.44, 7.64, 38.98], [-1.45, 6.73, 37.89], [4.38, 8.46, 37.36], [-3.37, 8.47, 36.78], [5.7, 5.99, 36.17], [3.34, 8.96, 35.52], [5.37, 7.16, 34.51], [3.39, 7.56, 33.9], [-1.18, 6.83, 33.56], [-3.44, 6.74, 33.48], [-3.21, 8.54, 32.69], [8.42, 3.03, 53.8], [6.59, 3.51, 53.31], [8.93, 0.29, 53.05], [9.23, 2.12, 52.26], [6.59, 2.17, 51.69], [-0.38, 1.22, 50.68], [5.48, 2.96, 50.2], [8.28, 2.96, 49.59], [6.87, 0.51, 49.01], [4.57, 3.67, 48.55], [6.69, 1.84, 47.47], [4.77, 2.36, 47.01], [-0.19, 1.11, 46.42], [7.6, 1.12, 45.82], [8.09, 3.05, 45.36], [8.62, 0.3, 44.27], [7.07, 3.87, 43.82], [6.7, 2.03, 43.22], [8.47, 1.44, 42.63], [6.16, 4.59, 42.17], [8.28, 2.76, 41.09], [6.36, 3.28, 40.63], [8.82, 0.2, 40.04], [9.19, 2.03, 39.44], [6.5, 2.14, 38.98], [-0.39, 1.22, 37.89], [5.46, 2.97, 37.45], [8.28, 2.94, 36.9], [6.83, 0.49, 36.24], [4.59, 3.72, 35.77], [6.83, 1.67, 34.64], [4.84, 2.53, 34.15], [0.01, 1.01, 33.3], [8.74, 1.29, 34.09], [8.83, 2.94, 32.81]], "relaxed_positions_A": [[0.01, 0.01, 6.68], [2.66, 1.54, 7.84], [0.01, 3.07, 8.92], [2.65, 1.53, 11.07], [0.0, 3.06, 12.14], [0.0, 0.0, 13.22], [0.0, 3.06, 15.38], [0.0, 0.0, 16.46], [2.65, 1.53, 17.55], [0.0, 0.0, 19.71], [2.65, 1.53, 20.79], [0.0, 3.06, 21.87], [2.65, 1.53, 24.04], [0.0, 3.06, 25.12], [10.34, 0.12, 26.57], [0.04, 3.11, 29.76], [-5.21, 9.11, 29.74], [2.94, 1.18, 31.06], [-2.64, 4.6, 6.68], [0.01, 6.13, 7.84], [-2.64, 7.66, 8.92], [0.0, 6.12, 11.07], [-2.65, 7.65, 12.14], [-2.65, 4.59, 13.22], [-2.65, 7.65, 15.38], [-2.65, 4.59, 16.46], [0.0, 6.12, 17.55], [-2.65, 4.59, 19.71], [0.0, 6.12, 20.79], [-2.65, 7.65, 21.87], [0.0, 6.12, 24.04], [-2.65, 7.65, 25.12], [-2.57, 4.55, 26.17], [-2.74, 7.67, 28.3], [7.98, 4.57, 29.22], [-0.76, 6.52, 31.06], [5.31, 0.01, 6.68], [7.96, 1.54, 7.84], [5.31, 3.07, 8.92], [7.95, 1.53, 11.07], [5.3, 3.06, 12.14], [5.3, 0.0, 13.22], [5.3, 3.06, 15.38], [5.3, 0.0, 16.46], [7.95, 1.53, 17.55], [5.3, 0.0, 19.71], [7.95, 1.53, 20.79], [5.3, 3.06, 21.87], [7.95, 1.53, 24.04], [5.3, 3.06, 25.12], [0.08, 9.11, 26.21], [5.42, 2.93, 28.39], [-0.03, 9.1, 29.3], [7.25, 1.64, 31.26], [2.66, 4.6, 6.68], [5.31, 6.13, 7.84], [2.66, 7.66, 8.92], [5.3, 6.12, 11.07], [2.65, 7.65, 12.14], [2.65, 4.59, 13.22], [2.65, 7.65, 15.38], [2.65, 4.59, 16.46], [5.3, 6.12, 17.55], [2.65, 4.59, 19.71], [5.3, 6.12, 20.79], [2.65, 7.65, 21.87], [5.3, 6.12, 24.04], [2.65, 7.65, 25.12], [2.54, 4.73, 26.59], [2.59, 7.58, 30.35], [3.06, 4.35, 30.1], [5.74, 5.85, 30.96], [0.98, 4.86, 53.79], [-0.86, 5.34, 53.3], [1.48, 2.12, 53.03], [1.79, 3.95, 52.25], [-0.86, 4.0, 51.68], [2.78, 3.05, 50.67], [-1.96, 4.79, 50.19], [0.84, 4.79, 49.58], [-0.57, 2.34, 48.99], [-2.87, 5.5, 48.54], [-0.75, 3.67, 47.45], [7.92, 4.19, 47.0], [2.96, 2.94, 46.4], [0.15, 2.95, 45.81], [0.65, 4.88, 45.35], [1.18, 2.13, 44.26], [-0.38, 5.7, 43.81], [-0.74, 3.86, 43.21], [1.03, 3.27, 42.61], [-1.28, 6.42, 42.16], [0.84, 4.59, 41.07], [-1.09, 5.11, 40.62], [1.37, 2.03, 40.02], [1.74, 3.86, 39.43], [-0.94, 3.97, 38.97], [2.77, 3.05, 37.88], [-2.01, 4.81, 37.45], [0.89, 4.79, 36.86], [-0.49, 2.47, 36.37], [-2.93, 5.48, 35.77], [-0.62, 3.84, 34.99], [8.17, 4.18, 34.27], [2.3, 2.79, 32.93], [0.31, 2.97, 32.92], [0.48, 4.87, 32.47], [4.16, 6.7, 53.79], [2.32, 7.17, 53.3], [4.66, 3.96, 53.03], [4.97, 5.79, 52.25], [2.32, 5.84, 51.68], [5.96, 4.88, 50.67], [1.22, 6.62, 50.19], [4.02, 6.63, 49.58], [2.61, 4.18, 48.99], [0.31, 7.34, 48.54], [2.43, 5.5, 47.45], [0.5, 6.03, 47.0], [6.14, 4.78, 46.4], [3.33, 4.78, 45.81], [3.83, 6.72, 45.35], [4.36, 3.97, 44.26], [2.8, 7.54, 43.81], [2.43, 5.7, 43.21], [4.21, 5.11, 42.61], [1.9, 8.26, 42.16], [4.02, 6.42, 41.07], [2.09, 6.95, 40.62], [4.55, 3.86, 40.02], [4.92, 5.7, 39.43], [2.24, 5.8, 38.97], [5.95, 4.88, 37.88], [1.24, 6.62, 37.42], [3.97, 6.62, 36.8], [2.64, 4.18, 36.22], [0.35, 7.29, 35.74], [2.4, 5.3, 34.57], [0.46, 5.9, 34.2], [6.54, 4.8, 33.4], [3.0, 4.62, 32.64], [3.72, 6.42, 32.31], [5.22, 1.19, 53.79], [3.38, 1.66, 53.3], [0.42, 7.63, 53.03], [6.03, 0.28, 52.25], [3.38, 0.33, 51.68], [1.72, 8.56, 50.67], [2.28, 1.12, 50.19], [5.08, 1.12, 49.58], [-1.63, 7.85, 48.99], [1.37, 1.83, 48.54], [3.49, -0.0, 47.45], [1.56, 0.52, 47.0], [1.9, 8.45, 46.4], [-0.91, 8.45, 45.81], [4.89, 1.21, 45.35], [0.12, 7.64, 44.26], [3.86, 2.03, 43.81], [3.49, 0.19, 43.21], [-0.03, 8.78, 42.61], [2.96, 2.75, 42.16], [5.08, 0.91, 41.07], [3.15, 1.44, 40.62], [0.31, 7.53, 40.02], [5.98, 0.19, 39.43], [3.3, 0.29, 38.97], [1.71, 8.56, 37.88], [2.28, 1.12, 37.42], [5.08, 1.15, 36.85], [-1.57, 7.89, 36.24], [1.39, 1.86, 35.77], [3.62, 0.16, 34.79], [1.73, 0.55, 34.22], [1.62, 8.15, 32.78], [-0.24, 8.73, 33.44], [5.12, 1.35, 32.55], [-3.26, 8.53, 53.79], [-5.1, 9.01, 53.3], [-2.76, 5.79, 53.03], [-2.45, 7.62, 52.25], [5.5, 7.67, 51.68], [-1.46, 6.72, 50.67], [4.4, 8.46, 50.19], [-3.4, 8.46, 49.58], [5.79, 6.01, 48.99], [8.79, -0.0, 48.54], [5.61, 7.34, 47.45], [3.68, 7.86, 47.0], [-1.28, 6.62, 46.4], [6.51, 6.62, 45.81], [-3.59, 8.56, 45.35], [-3.06, 5.8, 44.26], [0.68, 0.19, 43.81], [5.61, 7.53, 43.21], [-3.21, 6.95, 42.61], [-0.22, 0.91, 42.16], [-3.4, 8.26, 41.07], [5.27, 8.78, 40.62], [-2.87, 5.7, 40.02], [-2.5, 7.54, 39.43], [5.42, 7.64, 38.97], [-1.47, 6.72, 37.88], [4.38, 8.46, 37.35], [-3.37, 8.47, 36.78], [5.71, 6.0, 36.18], [3.32, 8.96, 35.54], [5.38, 7.18, 34.53], [3.4, 7.56, 33.92], [-1.2, 6.84, 33.58], [-3.47, 6.75, 33.46], [-3.19, 8.56, 32.7], [8.4, 3.03, 53.79], [6.56, 3.5, 53.3], [8.9, 0.29, 53.03], [9.21, 2.11, 52.25], [6.56, 2.16, 51.68], [-0.4, 1.21, 50.67], [5.46, 2.95, 50.19], [8.26, 2.95, 49.58], [6.85, 0.5, 48.99], [4.55, 3.67, 48.54], [6.67, 1.83, 47.45], [4.74, 2.36, 47.0], [-0.22, 1.11, 46.4], [7.57, 1.11, 45.81], [8.07, 3.05, 45.35], [8.6, 0.29, 44.26], [7.04, 3.86, 43.81], [6.67, 2.03, 43.21], [8.45, 1.44, 42.61], [6.14, 4.59, 42.16], [8.26, 2.75, 41.07], [6.33, 3.27, 40.62], [8.79, 0.19, 40.02], [9.16, 2.03, 39.43], [6.48, 2.13, 38.97], [-0.41, 1.21, 37.88], [5.45, 2.97, 37.42], [8.27, 2.95, 36.89], [6.82, 0.5, 36.25], [4.55, 3.72, 35.76], [6.81, 1.69, 34.65], [4.87, 2.54, 34.12], [0.02, 1.01, 33.29], [8.74, 1.3, 34.08], [8.81, 2.94, 32.79]], "largest_force_eV_per_A": 0.067}, "notes_on_the_results": {"warnings": ["The joined cell has next to no gap in r²SCAN, so the offsets depend on how the states there are filled.", "The joined cell has rearranged, moving an atom of K in K₂Pt by 2.0 Å and an atom of Ag in Ag₂O₃ by 1.6 Å, and another search could end elsewhere."]}, "run_times": ["structure search with the learned potential PET-MAD and D3 (247 atoms): 564 s on 16 vCPUs (Intel Xeon).", "r²SCAN+rVV10 potentials and edges of a bulk crystal in our DFT code, 2 runs (3 to 10 atoms): 7 to 10 s each on 16 vCPUs (AMD EPYC, Intel Xeon).", "HSE06 band edges of a bulk crystal in our DFT code, 2 runs (3 to 10 atoms): 7 to 29 s each on 16 vCPUs (AMD EPYC, Intel Xeon).", "r²SCAN+rVV10 relaxation of a slab in our DFT code, 3 runs (72 to 247 atoms): 39 to 2,012 s each on 16 vCPUs (AMD EPYC, Intel Xeon).", "r²SCAN+rVV10 single point of a slab in our DFT code, 3 runs (72 to 247 atoms): 18 to 813 s each on 16 vCPUs (AMD EPYC, Intel Xeon)."]}